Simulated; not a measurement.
{"film": "amorphous In–Ga–Zn oxide (In:Ga:Zn = 1:3:2)", "defect": "an oxygen vacancy", "series": "Oxygen vacancies in amorphous In–Ga–Zn oxide (In:Ga:Zn = 1:3:2), from site to site", "method": "Plane-wave PAW DFT in our DFT code, at the one k-point (¼, ¼, ¼) and at the film's own fixed lattice. r²SCAN found the structures, with the middle of a smooth cutoff at 330 eV in the searches and then at 540 eV. HSE06, DD-PBE0 and HISS are single points at those structures, at 510 eV. DD-PBE0 has 1/ε∞ = 0.294 of exact exchange, by the film's calculated ε∞, and HISS is a double range-separated hybrid. An even number of electrons was relaxed without spin, and then tested for a lower magnetic state in r²SCAN, but in the hybrids only at saddles with a narrow gap. \"HSE06, relaxed\" is no single point, but has each structure converged again in HSE06. At each charge DFT relaxed starting structures about the site, and for a full shell that stayed there a learned potential proposed more. The lowest form at the site was taken, which needn't be the lowest in the cell. Where hops were searched, it then settled, step by step, into any lower minimum that it reaches with its electrons kept, either over less than 0.2 eV or, if that minimum is no hop away, by a way no higher than its lowest hop. Values are for the settled form unless they say otherwise. A vacancy lies at that O site of the perfect film which is left over when all O are matched to those by the least movement, so it can move while trapped electrons stay on some of the same metals. An ionised one often settles at another site, and its main level then includes that move. Annealing, which wasn't done, would let an ionised one find lower sites and the glass close up further about it, and so raise its levels. A hop moves an O or H by over 1.5 Å to another site, or changes what an H is bonded to. It keeps any trapped electrons at every minimum and saddle on its way, and in r²SCAN has a barrier back of at least 0.15 eV. Its barrier is r²SCAN's highest saddle over the start, with no zero-point energy or correction for images. Where it has several, those within 0.1 eV of that one were tested too, and some lower ones, as where its prefactor is large. Its rate adds the waiting time over any of them that lengthens the wait by a quarter or more in some method. An untested one may still be the slowest. A rate is along that one way, and counts no time in any minimum but the start. A hop's end may fall further. A single hop may be undone, so these aren't the activation energies of diffusion. Climbing-image nudged elastic bands (NEBs) ran towards the likeliest neighbouring minima. A saddle was sought at each hump, and any that converged was relaxed down both sides, until saddles, or NEBs with no hump, joined the two ends, or a few rounds had run. The lowest hops found are given, with each sort of end in turn. Rates are from harmonic transition-state theory with quantum modes and no thermal expansion, times Skodje and Truhlar's tunnelling factor for a parabolic barrier. A prefactor is one saddle's rate divided by exp(−barrier/kT), so it includes the zero-point energy, which the barrier leaves out. Every method's rate has r²SCAN's prefactor, in which any other mode within 15 cm⁻¹ of zero counts as 15. The modes are the whole cell's, at the lower cutoff. Structures and charges are r²SCAN's. In, Ga and Zn count as bonded to O within 2.65, 2.35 and 2.5 Å, and to H within 2.45, 2.2 and 2.25. A bond to O is broken or made if it passes that by 0.15 Å on both sides. Coordinates are in Å from the O, the vacant site, the H or the middle of two H.", "film's_making": "The film is modelled by 8 cubic, periodic and stoichiometric cells of 168 atoms, with no surface and no hydrogen of their own. A learned potential cooled each from a melt, at 10 K/ps from 1,900 to 700 K, at no pressure. r²SCAN relaxed the cells to zero pressure, though a cube keeps a shear stress of about 1 GPa, and aged them: it put a vacancy (neutral, and +2) or a proton at each O, or a hydride beside each metal atom, relaxed, undid that and relaxed again, and kept any form that was over 0.04 eV lower with no O–O or metal–metal bond. A wider search can still find lower ones. A sputtered or ALD film isn't made so, and its structure may differ.", "known_errors": "At 34 sites r²SCAN's search was repeated with twice the effort and another seed. Of their 50 lowest barriers, 37 stayed within 0.05 eV. The rest moved by a median of 24%, and three several-fold, mostly as the defect began in another form. At the full cutoff and with opposite finite differences, 12 hops' r²SCAN prefactors moved by 0.08 of a decade (root mean square; 20%), but the harmonic approximation itself wasn't tested. Converged again in cells eight times as large, in r²SCAN at the lower cutoff, 61 barriers moved by 0.10 eV (root mean square; 12% of their mean), and most where the defect rearranges the film widely. Nine more had saddles whose filled level lay over r²SCAN's conduction edge or within 0.3 eV of it, and at least four of those ionised. Even with their electrons kept at the defect, the nine fell by 25% on average (17% in HSE06 at those structures), and two by over 75%. At the same structures, 31 r²SCAN barriers differed in VASP by 0.05 eV (root mean square; 6%). Against the RPA at the same structures, 36 barriers of defects with H were on average 12% lower in r²SCAN, and 7 to 8% in HSE06 and DD-PBE0, while HISS's scattered by 12%. For 24 of bare vacancies, the root mean square difference was 5% in HSE06 and DD-PBE0, 10% in r²SCAN and 14% in HISS. ", "lab_check": "We found no measured barrier or rate that is known to be this defect's, so these values are unchecked. Models of films' anneals and transistors' drift that were built on like calculations have missed their tests against measurements.", "cell": {"atoms": "In12 Ga36 Zn24 O96", "side_Å": 12.92, "film's_density_g/cm³": 5.48}, "site": "cell 4, site 157 (Ga3), an O that was chosen at random, apart from its cell's others", "charges": [{"charge": "+2", "start": {"vacant_O_site_in_the_perfect_film,_which_isn't_the_chosen_one": {"its_metals_(and_how_many_O_each_has)": "Ga at 1.80 Å (4 O), Zn at 1.96 Å (4 O), Zn at 2.00 Å (4 O)", "Bader_charge_e": -1.31, "electron's_potential_energy_over_the_mean_at_O_eV": 0.53}}, "search": "19 relaxations at neighbouring places, 39 NEBs and 44 saddles, after pooling with another search in this cell", "hops": [{"hop": "the vacancy moves", "saddles_on_the_way": 2, "film's_change": {"furthest_move": "O by 2.22 Å", "move_over_0.5_Å": "5 O, 3 Zn, 2 Ga and 1 In", "bonds_broken": "1 In–O, 2 Ga–O and 3 Zn–O", "bonds_made": "3 Ga–O and 1 Zn–O"}, "saddle": {"its_unstable_mode_moves_most": "O", "moving_O's_metals": "Zn at 1.81 Å (3 O), Zn at 1.83 Å (4 O)", "atoms_within_3.5_Å_of_the_moving_O_xyz": "O 0.00 0.00 0.00; Zn 0.22 -0.08 1.79; Zn -1.62 -0.18 -0.83; O 0.56 1.32 -2.49; O 1.14 1.56 2.39; Zn 1.48 2.58 0.84; O -0.29 3.08 -0.08; Ga -0.64 2.51 -1.85; O 2.76 1.65 -0.24; Ga 2.27 1.26 -1.98; O -1.70 -0.99 -2.64; O -3.22 -0.98 0.01; Ga 2.04 -1.95 -2.04", "imaginary_wavenumber_cm⁻¹": 29}, "end": {"metals_about_the_emptied_site": "GaZn3"}, "end_over_the_start_eV": {"r²SCAN": -0.68, "HSE06": -0.66, "DD-PBE0": -0.6, "HISS": -0.49, "HSE06, relaxed": -0.66}, "barrier_eV": {"r²SCAN": 0.42, "HSE06": 0.49, "DD-PBE0": 0.55, "HISS": 0.66, "HSE06, relaxed": 0.49}, "barrier's_range_across_methods": {"eV": 0.24, "percent_of_their_mean": 46}, "zero-point_change_eV": -0.06, "other_saddles_that_slow_it": [{"over_r²SCAN's_highest_eV": {"r²SCAN": -0.18, "HSE06": -0.18, "DD-PBE0": -0.2, "HISS": -0.2}, "imaginary_wavenumber_cm⁻¹": 86, "zero-point_change_eV": -0.05, "prefactor_THz": {"100 °C": 9.4, "250 °C": 7.6, "400 °C": 7.0}}], "rates": {"100 °C": {"prefactor_THz": 110.0, "log10_of_the_rate_per_second": {"r²SCAN": 8.3, "HSE06": 7.4, "DD-PBE0": 6.6, "HISS": 5.1, "HSE06, relaxed": 7.4}, "range_in_decades": 3.2}, "250 °C": {"prefactor_THz": 89.0, "log10_of_the_rate_per_second": {"r²SCAN": 9.8, "HSE06": 9.1, "DD-PBE0": 8.6, "HISS": 7.5, "HSE06, relaxed": 9.1}, "range_in_decades": 2.3}, "400 °C": {"prefactor_THz": 82.0, "log10_of_the_rate_per_second": {"r²SCAN": 10.6, "HSE06": 10.1, "DD-PBE0": 9.6, "HISS": 8.8, "HSE06, relaxed": 10.0}, "range_in_decades": 1.7}}, "notes": ["Its rates count the other saddle given too, while the barrier and the prefactor beside them are those of r²SCAN's highest alone. A height over it is from single points at both saddles, as the search left them, with spin tested only at a narrow gap. Relaxed HSE06 takes HSE06's."]}, {"hop": "the vacancy moves", "saddles_on_the_way": 3, "at_the_highest": "a rearrangement on the way", "film's_change": {"furthest_move": "O by 3.17 Å", "move_over_0.5_Å": "6 O, 4 Ga and 1 Zn", "bonds_broken": "1 In–O, 4 Ga–O and 3 Zn–O", "bonds_made": "1 In–O, 4 Ga–O and 3 Zn–O"}, "saddle": {"its_unstable_mode_moves_most": "O", "moving_O's_metals": "Ga at 1.79 Å (4 O), Ga at 1.82 Å (4 O)", "atoms_within_3.5_Å_of_the_moving_O_xyz": "O 0.00 0.00 0.00; Ga 0.34 1.74 -0.19; Ga -0.08 -1.27 1.30; O 1.40 -2.24 0.73; O -0.43 -0.16 2.93; In 2.83 -0.88 0.11; O -1.05 2.65 -1.02; O 1.00 2.63 1.30; O 2.49 -0.39 -1.87; Ga -2.37 -0.33 -2.04; O 1.69 2.33 -1.33; O -1.09 0.49 -3.02; O -1.61 -2.22 1.76; Zn 0.38 1.72 2.88", "imaginary_wavenumber_cm⁻¹": 90}, "end": {"metals_about_the_emptied_site": "Ga3"}, "end_over_the_start_eV": {"r²SCAN": 1.99, "HSE06": 2.0, "DD-PBE0": 2.08, "HISS": 2.33, "HSE06, relaxed": 1.99}, "barrier_eV": {"r²SCAN": 2.37, "HSE06": 2.41, "DD-PBE0": 2.48, "HISS": 2.74, "HSE06, relaxed": 2.4}, "barrier's_range_across_methods": {"eV": 0.37, "percent_of_their_mean": 15}, "zero-point_change_eV": -0.06, "other_saddles_that_slow_it": [{"over_r²SCAN's_highest_eV": {"r²SCAN": -0.06, "HSE06": -0.05, "DD-PBE0": -0.05, "HISS": -0.1}, "imaginary_wavenumber_cm⁻¹": 71, "zero-point_change_eV": -0.05, "prefactor_THz": {"100 °C": 74.0, "250 °C": 65.0, "400 °C": 61.0}}, {"over_r²SCAN's_highest_eV": {"r²SCAN": -0.11, "HSE06": -0.09, "DD-PBE0": -0.1, "HISS": -0.13}, "imaginary_wavenumber_cm⁻¹": 58, "zero-point_change_eV": -0.04, "prefactor_THz": {"100 °C": 47.0, "250 °C": 41.0, "400 °C": 39.0}}], "rates": {"100 °C": {"prefactor_THz": 260.0, "log10_of_the_rate_per_second": {"r²SCAN": -17.9, "HSE06": -18.5, "DD-PBE0": -19.4, "HISS": -22.7, "HSE06, relaxed": -18.4}, "range_in_decades": 4.8}, "250 °C": {"prefactor_THz": 210.0, "log10_of_the_rate_per_second": {"r²SCAN": -8.9, "HSE06": -9.4, "DD-PBE0": -10.0, "HISS": -12.3, "HSE06, relaxed": -9.3}, "range_in_decades": 3.4}, "400 °C": {"prefactor_THz": 200.0, "log10_of_the_rate_per_second": {"r²SCAN": -3.9, "HSE06": -4.3, "DD-PBE0": -4.8, "HISS": -6.6, "HSE06, relaxed": -4.2}, "range_in_decades": 2.6}}, "notes": ["Its rates count the other saddles given too, while the barrier and the prefactor beside them are those of r²SCAN's highest alone. A height over it is from single points at both saddles, as the search left them, with spin tested only at a narrow gap. Relaxed HSE06 takes HSE06's."]}, {"hop": "the vacancy moves", "saddles_on_the_way": 1, "at_the_highest": "a rearrangement on the way", "film's_change": {"furthest_move": "O by 2.92 Å", "move_over_0.5_Å": "6 O, 1 Ga and 3 Zn", "bonds_broken": "4 Ga–O and 3 Zn–O", "bonds_made": "3 Ga–O and 3 Zn–O"}, "saddle": {"its_unstable_mode_moves_most": "O", "moving_O's_metals": "Ga at 1.86 Å (4 O), Zn at 2.07 Å (4 O), Ga at 2.29 Å (4 O), Zn at 2.34 Å (5 O)", "atoms_within_3.5_Å_of_the_moving_O_xyz": "O 0.00 0.00 0.00; Ga 0.88 -1.46 -0.76; Zn -0.40 0.44 1.98; Ga 1.51 1.29 -1.14; Zn -2.32 0.24 -0.21; O -1.78 1.70 0.94; O 1.96 -0.34 -1.78; O 2.20 1.86 0.45; O -0.17 -2.54 -1.85; O -2.48 -0.81 -1.83; O 1.82 -2.67 0.28; Ga -1.57 2.95 -0.73; Zn 0.97 3.02 1.46; O 0.56 1.85 2.91", "imaginary_wavenumber_cm⁻¹": 77}, "end": {"metals_about_the_emptied_site": "Ga2Zn"}, "end_over_the_start_eV": {"r²SCAN": 2.27, "HSE06": 2.32, "DD-PBE0": 2.4, "HISS": 2.61, "HSE06, relaxed": 2.32}, "barrier_eV": {"r²SCAN": 2.62, "HSE06": 2.77, "DD-PBE0": 2.88, "HISS": 3.2, "HSE06, relaxed": 2.77}, "barrier's_range_across_methods": {"eV": 0.57, "percent_of_their_mean": 20}, "zero-point_change_eV": -0.08, "rates": {"100 °C": {"prefactor_THz": 100.0, "log10_of_the_rate_per_second": {"r²SCAN": -21.4, "HSE06": -23.4, "DD-PBE0": -24.9, "HISS": -29.2, "HSE06, relaxed": -23.4}, "range_in_decades": 7.7}, "250 °C": {"prefactor_THz": 73.0, "log10_of_the_rate_per_second": {"r²SCAN": -11.4, "HSE06": -12.8, "DD-PBE0": -13.9, "HISS": -16.9, "HSE06, relaxed": -12.8}, "range_in_decades": 5.5}, "400 °C": {"prefactor_THz": 63.0, "log10_of_the_rate_per_second": {"r²SCAN": -5.8, "HSE06": -6.9, "DD-PBE0": -7.8, "HISS": -10.1, "HSE06, relaxed": -6.9}, "range_in_decades": 4.3}}}]}, {"charge": "0", "start": {"vacant_O_site_in_the_perfect_film": {"its_metals_(and_how_many_O_each_has)": "Ga at 1.87 Å (4 O), Ga at 1.87 Å (4 O), Ga at 1.88 Å (4 O)", "Bader_charge_e": -1.33, "electron's_potential_energy_over_the_mean_at_O_eV": -0.64}, "trapped_electrons": {"of_the_highest_filled_level": "Ga with 3 O has 18% (and gains 0.60 e), Ga with 3 O has 18% (and gains 0.61 e)", "closest_of_those_metals": "Ga–Ga at 2.57 Å, against 3.22 in the perfect film"}}, "search": "10 relaxations at neighbouring places, 17 NEBs and 22 saddles", "ionising": "It can give electrons to the conduction band. In r²SCAN the lowest such way found has its top 1.27 eV over the start. That is only an upper bound, and has no rate, since the band lies well over its true edge at this k-point. That way is lower than any hop that was found at this charge, so in r²SCAN it would probably ionise first.", "hops": [{"hop": "the vacancy moves", "saddles_on_the_way": 3, "film's_change": {"furthest_move": "O by 2.44 Å", "move_over_0.5_Å": "2 O and 1 Ga", "bonds_broken": "1 In–O and 2 Zn–O", "bonds_made": "2 Ga–O and 1 Zn–O"}, "saddle": {"its_unstable_mode_moves_most": "O", "moving_O's_metals": "Ga at 1.81 Å (4 O), Ga at 1.85 Å (3 O)", "atoms_within_3.5_Å_of_the_moving_O_xyz": "O 0.00 0.00 0.00; Ga -0.88 -1.57 -0.26; Ga -0.47 1.19 1.34; Ga -1.75 1.69 -0.78; O 0.52 -2.72 0.25; O 1.14 2.23 1.53; O -1.11 -1.76 -2.09; Zn 2.26 -2.05 0.00; O -1.13 0.30 2.86; O -2.31 -2.13 0.74; O -2.68 0.52 -2.02; O -0.68 2.70 -1.97", "imaginary_wavenumber_cm⁻¹": 181}, "end": {"trapped_electrons": {"of_the_highest_filled_level": "In with 4 O has 31% (and gains 0.81 e), Zn with 3 O has 17% (and gains 0.27 e)", "closest_of_those_metals": "In–Zn at 2.73 Å, against 3.37 in the perfect film"}, "metals_about_the_emptied_site": "InGaZn"}, "end_over_the_start_eV": {"r²SCAN": -1.11, "HSE06": -1.22, "DD-PBE0": -1.27, "HISS": -1.37, "HSE06, relaxed": -1.22}, "barrier_eV": {"r²SCAN": 1.67, "HSE06": 1.81, "DD-PBE0": 1.86, "HISS": 1.97, "HSE06, relaxed": 1.79}, "barrier's_range_across_methods": {"eV": 0.3, "percent_of_their_mean": 16}, "zero-point_change_eV": 0.0, "rates": {"100 °C": {"prefactor_THz": 31.0, "log10_of_the_rate_per_second": {"r²SCAN": -9.1, "HSE06": -11.0, "DD-PBE0": -11.6, "HISS": -13.1, "HSE06, relaxed": -10.8}, "range_in_decades": 4.0}, "250 °C": {"prefactor_THz": 34.0, "log10_of_the_rate_per_second": {"r²SCAN": -2.6, "HSE06": -3.9, "DD-PBE0": -4.4, "HISS": -5.4, "HSE06, relaxed": -3.8}, "range_in_decades": 2.9}, "400 °C": {"prefactor_THz": 36.0, "log10_of_the_rate_per_second": {"r²SCAN": 1.0, "HSE06": 0.0, "DD-PBE0": -0.4, "HISS": -1.2, "HSE06, relaxed": 0.1}, "range_in_decades": 2.2}}}]}], "note_on_the_runs": "A run of rough relaxations has up to four, with the time of all and the steps of the longest.", "run_times": ["rough r²SCAN relaxations of a search, in our DFT code, 10 runs (167 atoms): 99 to 516 s each on 8 vCPUs (AMD EPYC).", "rough r²SCAN bands, with their saddles and descents, in our DFT code, 56 runs (167 atoms): 154 to 1,956 s each on 8 vCPUs (AMD EPYC, Intel Xeon).", "a rough r²SCAN saddle and its descents, in our DFT code, 2 runs (167 atoms): 406 to 477 s each on 4 vCPUs (AMD EPYC 9755).", "r²SCAN saddle search and single point, in our DFT code, 5 runs (167 atoms): 290 to 490 s each on 8 vCPUs (AMD EPYC, AMD EPYC 9755).", "single points in HSE06, DD-PBE0, HISS, with the search for lower states, in our DFT code, 2 runs (167 atoms): 38 to 40 s each on one H100.", "HSE06 saddle search and single point, in our DFT code (167 atoms): 31 s on one H100.", "r²SCAN relaxation and single point, in our DFT code, 4 runs (167 atoms): 205 to 303 s each on 8 vCPUs (AMD EPYC).", "HSE06 relaxation and single point, in our DFT code (167 atoms): 24 s on one H100.", "the whole cell's rough r²SCAN force constants, by finite differences, in our DFT code, 5 runs (167 atoms): 171 to 208 s each on one H200.", "the whole cell's rough r²SCAN force constants, by finite differences, in our DFT code, 3 runs (167 atoms): 163 to 173 s each on one H100.", "single points in HSE06, DD-PBE0, HISS, with the search for lower states, in our DFT code, 6 runs (167 atoms): 48 to 129 s each on one H200.", "HSE06 saddle search and single point, in our DFT code, 3 runs (167 atoms): 28 to 38 s each on one H200.", "HSE06 relaxation and single point, in our DFT code, 3 runs (167 atoms): 25 to 29 s each on one H200.", "single points in r²SCAN, HSE06, DD-PBE0, HISS, with the search for lower states, in our DFT code, 5 runs (167 atoms): 39 to 65 s each on one H100.", "the whole cell's rough r²SCAN force constants, by finite differences, in our DFT code (167 atoms): 4,763 s on 16 vCPUs (AMD EPYC)."]}